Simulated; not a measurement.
{"material": "Pa-3 PdAs₂(110) on I4/mmm Bi₂O₂Te(103)", "family": "metals on semiconductors and insulators", "design": {"substrate": "Bi2O2Te", "film": "PdAs2", "fit": 1}, "method": "One abrupt interface between two stoichiometric slabs in vacuum, at 0 K, with the film strained to the substrate. Indices are on the axes of each space group's standard setting. Each crystal was relaxed beforehand in r²SCAN+rVV10 in VASP. The learned potential PET-MAD ranked its faces and endings, and with D3 chose the arrangement, and but for magnetic metals and some other magnets set the film's thinning and inner displacements and each slab's far face, which DFT holds as they are. r²SCAN+rVV10 in our DFT code (PAW, 480 eV, dipole correction) relaxed up to 6 Å on each side of the interface, and the same atoms of each slab alone, for up to three pairs of endings. The values are those of the pair with the highest work of separation less the cost of its two cuts, which is the potential's less what the bare slabs gain in DFT. Band edges are those of the unstrained bulk crystals in HSE06, plus any spin–orbit shift, lined up by the atoms' potentials in each slab's middle, and followed to the interface along any field there. The spin–orbit shifts of Bi₂O₂Te are HSE06's own, on that build. They're how far the whole zone's edges move, against the mean potential, when the coupling is turned on.", "check_against_measurements": {"summary": "The barriers were compared with published measurements on 249 pairs, whatever face was measured and with a pair's two barriers related by its measured gap, and were 0.45 eV off for electrons and 0.53 for holes (root mean square), with the largest misses on wide gaps. Their differences between two substrates under one metal beat predicting none, though for electrons only narrowly without the gaps of over 5 eV, but those between two metals on one substrate didn't: they were 0.44 eV off against 0.38, though 70% of those measured at 0.2 eV or more had the right sign. The works were compared with those of 62 pairs, mostly from liquid drops on ceramics or glass and then raised by 28% (the median by which the solid metals' calculated surface energies exceed their liquids' measured surface tensions), and were 0.76 J/m² too high on average, most of all on nitrides, SiC and diamond, and their differences were worse than predicting none (1.04 against 0.54 J/m²). The dipole is unchecked. Where two metals' barriers were calculated to differ by 0.65 eV or more, the measured difference was typically a third of that, so a ranking of metals is the calculation's, and may not hold in real contacts. The 25 electron barriers that were calculated at 0.6 eV or less, with 1.5 eV or more for holes, were 0.5 eV too low on average. About a fifth of the library was added after this comparison: most of its magnets, ordered alloys and semimetals, every crystal of over 24 atoms, and those with Pr, Nd or a noble gas. Eleven electron barriers with those metals, seven of them Cr's, were then 0.77 eV off, or 0.43 without Cr on BN, which was 2.2 eV too low. Three more were stopped unfinished.", "properties": {"electron barrier": {"bar": "missed, with an error in a change of substrate of 0.63 eV, against a bar of 0.40 and 1.31 for predicting no change", "least_change_taken_as_resolved": "0.65 eV"}, "hole barrier": {"bar": "missed, with an error in a change of substrate of 0.80 eV, against a bar of 0.40 and 1.71 for predicting no change", "least_change_taken_as_resolved": "0.8 eV"}}, "failed": {"a barrier's change between two metals on one substrate": "an error of 0.44 eV, against a bar of 0.40 and 0.38 for predicting no change", "work of separation": "an error in a change of 1.04 J/m², against a bar of 0.45 and 0.54 for predicting no change"}}, "known_limit": "Against measurements of liquid metals on crystals with a gap, this method's works of separation did worse than predicting no change. They are those of ideal, clean faces, and can be many times the measured ones, above all on diamond, SiC and nitrides. Our DFT code often warns that a k-mesh, which is shifted off Γ, lacks the crystal's symmetry. For 107 bulk crystals with that warning, the HSE06 gaps were within 0.1 eV of VASP's. Its effect on the slabs is untested.", "warnings": ["Nothing tests how far the two crystals would react in time, or whether this interface could be grown. Other faces, endings or oxygen contents can give very different values."], "caution": "Some of these results are doubtful; see the notes after them.", "substrate": {"formula": "Bi2O2Te", "space_group": "I4/mmm", "lattice_lengths_A": [3.98, 3.98, 12.696], "face": "(103)", "cells_in_the_ending": 1, "outer_planes_before_relaxing": "O, Bi₂Te at 0.7 Å, O at 1.4 Å, O at 2.9 Å", "on_the_relaxed_bare_face": "each element's outermost atom lies at a depth of 0.0 Å for O, 0.6 Å for Bi and 0.7 Å for Te", "hse06_gap_eV": 0.1, "r2scan_rvv10_gap_without_spin_orbit_coupling_eV": 0.18, "spin_orbit_coupling_included": true, "bare_ionisation_energy_eV": 4.7, "bare_electron_affinity_eV": 4.6}, "film": {"formula": "PdAs2", "space_group": "Pa-3", "lattice_lengths_A": [6.01, 6.01, 6.01], "face": "(110)", "cells_in_the_ending": 1, "outer_planes_before_relaxing": "As, Pd₂As₂ at 1.0 Å, As₂ at 2.1 Å (the cut goes through a plane of As₂, and leaves it partly filled, with As)", "on_the_relaxed_bare_face": "each element's outermost atom lies at a depth of 0.0 Å for As and 1.0 Å for Pd", "note": "The lattice lengths are the unstrained crystal's, and the bare levels the strained film's.", "bare_work_function_eV": 4.81}, "fit": "2 cells of PdAs₂(110) on 3 of Bi₂O₂Te(103), with [1-1-1] along [3-3-1], in 104.0 Å² and 192 atoms; the film is strained by +2.5% and −0.7% in the plane and −1.1% along its normal", "values": {"electron_barrier_eV": null, "hole_barrier_eV": null, "work_of_separation_J_per_m2": 0.82, "shortest_distance_across_A": 1.8, "interface_dipole_eV": null}, "standard_errors": {"electron_barrier_eV": null, "hole_barrier_eV": null, "interface_dipole_eV": null}, "definitions": {"electron_barrier_eV": "The substrate's conduction edge less the Fermi level.", "hole_barrier_eV": "The Fermi level less the substrate's valence edge.", "work_of_separation_J_per_m2": "The energy to part the interface into two relaxed slabs, with the film still strained.", "shortest_distance_across_A": "The shortest distance between an atom of the substrate and one of the film.", "interface_dipole_eV": "How far joining raises the film's levels against the substrate's, from where a common vacuum level puts them.", "standard_errors": "Rough allowances for tied endings, a field in a slab, charge in r²SCAN's bands or a semimetal's gap on the k-mesh. They aren't statistical, and leave out the method's own error."}, "search": ["the learned potential PET-MAD, with D3's dispersion, relaxed 32 placings, and has a work of separation of 0.91 J/m² for this one", "Bi₂O₂Te ends, before relaxing and in one cell of its face, in O, Bi₂Te at 0.7 Å, O at 1.4 Å, O at 2.9 Å", "PdAs₂ ends, before relaxing and in one cell of its face, in As, Pd₂As₂ at 1.0 Å, As₂ at 2.1 Å (the cut goes through a plane of As₂, and leaves it partly filled, with As)"], "other_endings": [], "bonding": "shortest distance across 1.80 Å (As–O, the film's atom first); contacts within 1.17 times their covalent radii and 0.7 Å of both atoms' shortest: As–O 1.0 per nm² at 1.80 Å, Pd–O 1.0 per nm² at 2.20 Å, As–Te 1.0 per nm² at 2.71 Å, As–Bi 3.8 per nm² at 2.72–3.09 Å, Pd–Te 1.9 per nm² at 2.79–2.82 Å", "structure": {"cell_A": [[-5.97, -8.714, 0.0], [5.97, -8.714, 0.0], [0.0, 0.0, 50.4]], "symbols": "O Bi Te Bi O O Bi Te Bi O O Bi Te Bi O O Bi Te Bi O O Bi Te Bi O O Bi Te Bi O O Bi Te Bi O O Bi Te Bi O O Bi Te Bi O O Bi Te Bi O O Bi Te Bi O O Bi Te Bi O O Bi Te Bi O O Bi Te Bi O O Bi Te Bi O O Bi Te Bi O O Bi Te Bi O O Bi Te Bi O O Bi Te Bi O O Bi Te Bi O O Bi Te Bi O O Bi Te Bi O O Bi Te Bi O O Bi Te Bi O As Pd Pd As As As As Pd Pd As As As As Pd Pd As As As As Pd Pd As As As As Pd Pd As As As As Pd Pd As As As As Pd Pd As As As As Pd Pd As As As As Pd Pd As As As As Pd Pd As As As As Pd Pd As As As As Pd Pd As As As", "substrate_atoms": 120, "positions_from_the_learned_potential_A": [[-0.01, -2.11, 7.62], [-0.01, -4.29, 8.13], [-2.0, -6.99, 8.24], [3.95, -9.98, 8.39], [-2.0, -3.43, 8.92], [-0.0, -4.68, 10.33], [0.0, -6.98, 10.78], [0.01, -1.05, 11.02], [-1.99, -3.88, 11.27], [-1.99, -6.05, 11.78], [0.0, -7.47, 13.2], [3.98, -9.73, 13.81], [0.0, -3.8, 13.93], [-1.99, -6.58, 14.04], [0.0, -0.12, 14.65], [3.98, -10.2, 16.1], [-1.99, -3.74, 16.71], [0.0, -6.52, 16.82], [0.0, -0.59, 16.94], [-0.0, -2.85, 17.55], [-1.99, -4.21, 19.0], [-1.99, -6.47, 19.61], [3.98, -9.25, 19.72], [0.0, -3.32, 19.84], [-0.0, -5.57, 20.45], [-1.99, -6.94, 21.9], [-0.0, -0.48, 22.51], [-1.99, -3.26, 22.62], [0.0, -6.04, 22.74], [0.0, -8.3, 23.35], [0.01, -0.93, 24.78], [0.03, -3.28, 25.44], [-2.01, -6.0, 25.6], [4.0, -8.82, 25.59], [3.99, -11.04, 26.17], [0.07, -3.65, 27.62], [0.33, -5.93, 29.22], [-2.17, -8.61, 28.75], [3.99, -11.57, 28.42], [-2.43, -4.87, 29.43], [-2.0, -10.82, 7.62], [-2.0, -13.01, 8.13], [1.98, -6.99, 8.24], [-4.01, -9.98, 8.39], [1.98, -3.43, 8.92], [-1.99, -13.39, 10.33], [3.98, -6.98, 10.78], [-1.98, -9.76, 11.02], [1.99, -3.88, 11.27], [1.99, -6.05, 11.78], [3.98, -7.47, 13.2], [-3.98, -9.73, 13.81], [-1.99, -12.51, 13.93], [1.99, -6.58, 14.04], [-1.99, -8.84, 14.65], [-3.98, -10.2, 16.1], [1.99, -3.74, 16.71], [3.98, -6.52, 16.82], [-1.99, -9.3, 16.94], [-1.99, -11.56, 17.55], [1.99, -4.21, 19.0], [1.99, -6.47, 19.61], [-3.98, -9.25, 19.72], [-1.99, -12.03, 19.84], [-1.99, -14.29, 20.45], [1.99, -6.94, 21.9], [-1.99, -9.2, 22.51], [1.99, -3.26, 22.62], [3.98, -6.04, 22.74], [3.98, -8.3, 23.35], [-2.01, -9.57, 24.8], [-1.92, -11.83, 25.44], [1.99, -6.02, 25.59], [-3.99, -8.73, 25.59], [-3.96, -10.96, 26.24], [-2.05, -12.33, 27.62], [-2.03, -14.46, 28.06], [2.48, -8.72, 28.77], [-4.01, -11.44, 28.48], [2.36, -4.96, 29.4], [1.98, -10.82, 7.62], [1.98, -13.01, 8.13], [-0.01, -15.7, 8.24], [-0.03, -9.98, 8.39], [-0.01, -12.14, 8.92], [1.99, -13.39, 10.33], [-3.98, -6.98, 10.78], [2.0, -9.76, 11.02], [-0.0, -12.59, 11.27], [0.0, -14.76, 11.78], [-3.98, -7.47, 13.2], [-0.0, -9.73, 13.81], [1.99, -12.51, 13.93], [0.0, -15.29, 14.04], [1.99, -8.84, 14.65], [-0.0, -10.2, 16.1], [-0.0, -12.46, 16.71], [-3.98, -6.52, 16.82], [1.99, -9.3, 16.94], [1.99, -11.56, 17.55], [0.0, -12.92, 19.0], [-0.0, -15.18, 19.61], [-0.0, -9.25, 19.72], [1.99, -12.03, 19.84], [1.99, -14.29, 20.45], [0.0, -15.65, 21.9], [1.99, -9.2, 22.51], [-0.0, -11.98, 22.62], [-3.98, -6.04, 22.74], [-3.98, -8.3, 23.35], [2.01, -9.6, 24.8], [1.89, -11.89, 25.44], [-0.01, -14.69, 25.55], [-0.0, -8.67, 25.56], [-0.01, -10.88, 26.09], [1.98, -12.33, 27.64], [1.93, -14.45, 28.33], [0.06, -0.1, 28.47], [0.1, -10.5, 28.81], [-0.13, -13.93, 29.31], [-3.26, -7.32, 42.78], [0.38, -10.69, 41.78], [0.58, -15.27, 41.8], [2.62, -9.66, 41.81], [-1.82, -11.59, 42.08], [4.18, -6.36, 41.06], [1.15, -12.95, 41.05], [-2.53, -8.49, 39.72], [-2.54, -12.83, 39.96], [-0.29, -9.48, 39.83], [-4.82, -7.55, 39.7], [-0.19, -12.84, 38.98], [2.76, -10.71, 38.74], [0.45, -14.97, 37.72], [0.45, -10.68, 37.76], [-3.22, -5.25, 37.78], [4.13, -7.24, 37.71], [-1.85, -10.65, 36.74], [1.13, -8.48, 36.63], [-2.53, -12.82, 35.63], [-2.53, -8.48, 35.63], [-0.23, -13.8, 35.62], [1.13, -11.81, 35.62], [-0.23, -8.5, 34.64], [-3.21, -6.29, 34.54], [0.46, -10.66, 33.48], [0.47, -14.99, 33.53], [2.75, -9.61, 33.44], [-1.86, -11.65, 33.48], [4.14, -6.35, 32.53], [1.2, -12.84, 32.34], [-2.56, -8.46, 31.46], [-2.61, -12.91, 31.5], [-0.28, -9.42, 31.44], [-4.7, -7.27, 31.37], [-0.42, -12.65, 30.54], [2.71, -7.32, 42.78], [0.38, -1.97, 41.78], [0.58, -6.55, 41.8], [-3.35, -9.66, 41.81], [-1.82, -2.87, 42.08], [-1.79, -6.36, 41.06], [1.15, -4.23, 41.05], [3.44, -8.49, 39.72], [-2.54, -4.12, 39.96], [-0.29, -0.76, 39.83], [1.15, -7.55, 39.7], [-0.19, -4.13, 38.98], [-3.21, -10.71, 38.74], [0.45, -6.26, 37.72], [0.45, -1.97, 37.76], [2.75, -5.25, 37.78], [-1.84, -7.24, 37.71], [4.12, -10.65, 36.74], [-4.83, -8.48, 36.63], [-2.54, -4.1, 35.64], [3.44, -8.47, 35.62], [-0.26, -5.08, 35.66], [1.14, -3.11, 35.66], [5.75, -8.46, 34.61], [2.77, -6.3, 34.54], [0.46, -1.9, 33.56], [0.43, -6.3, 33.62], [-3.24, -9.63, 33.48], [-1.85, -2.89, 33.52], [-1.84, -6.32, 32.55], [1.2, -4.1, 32.61], [3.35, -8.33, 31.36], [-2.42, -4.1, 31.5], [-0.28, -0.42, 31.14], [1.06, -7.41, 31.49], [-0.14, -3.68, 30.72]], "relaxed_positions_A": [[-0.01, -2.11, 7.62], [-0.01, -4.29, 8.13], [-2.0, -6.99, 8.24], [3.95, -9.98, 8.39], [-2.0, -3.43, 8.92], [-0.0, -4.68, 10.33], [0.0, -6.98, 10.78], [0.01, -1.05, 11.02], [-1.99, -3.88, 11.27], [-1.99, -6.05, 11.78], [0.0, -7.47, 13.2], [3.98, -9.73, 13.81], [0.0, -3.8, 13.93], [-1.99, -6.58, 14.04], [0.0, -0.12, 14.65], [3.98, -10.2, 16.1], [-1.99, -3.74, 16.71], [0.0, -6.52, 16.82], [0.0, -0.59, 16.94], [0.0, -2.85, 17.55], [-1.99, -4.21, 19.0], [-1.99, -6.47, 19.61], [3.98, -9.25, 19.72], [0.0, -3.32, 19.84], [0.0, -5.57, 20.45], [-1.99, -6.94, 21.9], [0.0, -0.48, 22.51], [-1.99, -3.26, 22.62], [0.0, -6.04, 22.74], [0.0, -8.3, 23.35], [0.01, -0.93, 24.78], [0.03, -3.27, 25.45], [-2.01, -6.01, 25.58], [3.99, -8.81, 25.58], [3.99, -11.03, 26.18], [0.07, -3.65, 27.62], [0.35, -5.95, 29.24], [-2.2, -8.62, 28.71], [3.99, -11.54, 28.41], [-2.51, -4.83, 29.47], [-2.0, -10.82, 7.62], [-2.0, -13.01, 8.13], [1.98, -6.99, 8.24], [-4.01, -9.98, 8.39], [1.98, -3.43, 8.92], [-1.99, -13.39, 10.33], [3.98, -6.98, 10.78], [-1.98, -9.76, 11.02], [1.99, -3.88, 11.27], [1.99, -6.05, 11.78], [3.98, -7.47, 13.2], [-3.98, -9.73, 13.81], [-1.99, -12.51, 13.93], [1.99, -6.58, 14.04], [-1.99, -8.84, 14.65], [-3.98, -10.2, 16.1], [1.99, -3.74, 16.71], [3.98, -6.52, 16.82], [-1.99, -9.3, 16.94], [-1.99, -11.56, 17.55], [1.99, -4.21, 19.0], [1.99, -6.47, 19.61], [-3.98, -9.25, 19.72], [-1.99, -12.03, 19.84], [-1.99, -14.29, 20.45], [1.99, -6.94, 21.9], [-1.99, -9.2, 22.51], [1.99, -3.26, 22.62], [3.98, -6.04, 22.74], [3.98, -8.3, 23.35], [-2.01, -9.57, 24.8], [-1.92, -11.84, 25.45], [1.99, -6.02, 25.56], [-3.98, -8.72, 25.58], [-3.96, -10.96, 26.25], [-2.05, -12.36, 27.62], [-2.03, -14.47, 28.09], [2.46, -8.74, 28.77], [-4.02, -11.42, 28.48], [2.36, -4.98, 29.44], [1.98, -10.82, 7.62], [1.98, -13.01, 8.13], [-0.01, -15.7, 8.24], [-0.03, -9.98, 8.39], [-0.01, -12.14, 8.92], [1.99, -13.39, 10.33], [-3.98, -6.98, 10.78], [2.0, -9.76, 11.02], [-0.0, -12.59, 11.27], [0.0, -14.76, 11.78], [-3.98, -7.47, 13.2], [0.0, -9.73, 13.81], [1.99, -12.51, 13.93], [0.0, -15.29, 14.04], [1.99, -8.84, 14.65], [0.0, -10.2, 16.1], [0.0, -12.46, 16.71], [-3.98, -6.52, 16.82], [1.99, -9.3, 16.94], [1.99, -11.56, 17.55], [0.0, -12.92, 19.0], [0.0, -15.18, 19.61], [0.0, -9.25, 19.72], [1.99, -12.03, 19.84], [1.99, -14.29, 20.45], [0.0, -15.65, 21.9], [1.99, -9.2, 22.51], [0.0, -11.98, 22.62], [-3.98, -6.04, 22.74], [-3.98, -8.3, 23.35], [2.01, -9.6, 24.81], [1.88, -11.88, 25.43], [-0.0, -14.69, 25.55], [-0.02, -8.63, 25.57], [-0.02, -10.87, 26.11], [1.97, -12.31, 27.63], [1.91, -14.42, 28.34], [0.08, -0.15, 28.57], [0.08, -10.53, 28.8], [-0.14, -13.94, 29.33], [-3.25, -7.32, 42.77], [0.38, -10.68, 41.78], [0.58, -15.26, 41.8], [2.63, -9.65, 41.8], [-1.81, -11.58, 42.07], [4.19, -6.36, 41.05], [1.16, -12.94, 41.04], [-2.52, -8.48, 39.72], [-2.53, -12.83, 39.95], [-0.29, -9.47, 39.82], [-4.81, -7.54, 39.69], [-0.18, -12.84, 38.98], [2.76, -10.71, 38.73], [0.45, -14.97, 37.71], [0.46, -10.68, 37.75], [-3.21, -5.25, 37.77], [4.13, -7.24, 37.7], [-1.84, -10.65, 36.73], [1.14, -8.47, 36.62], [-2.52, -12.82, 35.63], [-2.52, -8.47, 35.62], [-0.23, -13.8, 35.63], [1.13, -11.81, 35.63], [-0.23, -8.49, 34.64], [-3.19, -6.29, 34.52], [0.44, -10.67, 33.49], [0.49, -15.0, 33.55], [2.73, -9.63, 33.43], [-1.88, -11.65, 33.5], [4.19, -6.34, 32.5], [1.2, -12.85, 32.38], [-2.55, -8.45, 31.49], [-2.62, -12.92, 31.53], [-0.28, -9.43, 31.44], [-4.69, -7.26, 31.4], [-0.42, -12.66, 30.58], [2.72, -7.32, 42.77], [0.38, -1.97, 41.78], [0.58, -6.55, 41.8], [-3.34, -9.65, 41.8], [-1.81, -2.87, 42.07], [-1.78, -6.36, 41.05], [1.16, -4.23, 41.04], [3.44, -8.48, 39.72], [-2.53, -4.12, 39.95], [-0.29, -0.76, 39.82], [1.16, -7.54, 39.69], [-0.18, -4.13, 38.98], [-3.21, -10.71, 38.73], [0.45, -6.26, 37.71], [0.46, -1.96, 37.75], [2.76, -5.25, 37.77], [-1.84, -7.24, 37.7], [4.13, -10.65, 36.73], [-4.83, -8.47, 36.62], [-2.54, -4.09, 35.65], [3.45, -8.47, 35.61], [-0.26, -5.08, 35.66], [1.15, -3.11, 35.65], [5.74, -8.44, 34.61], [2.8, -6.31, 34.53], [0.45, -1.9, 33.55], [0.46, -6.3, 33.63], [-3.24, -9.63, 33.49], [-1.86, -2.89, 33.54], [-1.77, -6.32, 32.53], [1.18, -4.1, 32.63], [3.36, -8.34, 31.38], [-2.43, -4.11, 31.55], [-0.27, -0.43, 31.24], [1.08, -7.43, 31.53], [-0.17, -3.74, 30.74]], "largest_force_eV_per_A": 0.022}, "notes_on_the_results": {"warnings": ["Spin–orbit coupling may close or invert Bi₂O₂Te's gap, so its edges may be out by a few tenths of an eV.", "The Fermi level has reached r²SCAN's own conduction band, whose carriers hold it back, so the barriers are less sure. The edges are read just behind the relaxed atoms.", "The crystals have begun to react or mix, and the values include that. These atoms have lost at least half of their shortest bonds to their own crystal, and are bonded to the other: 1 Bi of Bi₂O₂Te (from O to As).", "The comparison with measurements had no search of the whole zone, and took every spin–orbit shift from r²SCAN, so it doesn't test how the edges of Bi₂O₂Te are found here."], "why_null": "Values of electron_barrier_eV, hole_barrier_eV and interface_dipole_eV that aren't known to be sound are left out."}, "run_times": ["structure search with the learned potential PET-MAD and D3 (192 atoms): 405 s on 16 vCPUs (AMD EPYC).", "r²SCAN+rVV10 potentials and edges of a bulk crystal in our DFT code (5 atoms): 5 s on 16 vCPUs (Intel Xeon).", "HSE06 band edges of a bulk crystal in our DFT code (5 atoms): 6 s on 16 vCPUs (AMD EPYC).", "r²SCAN+rVV10 relaxation of a slab in our DFT code, 3 runs (72 to 192 atoms): 169 to 1,301 s each on 16 vCPUs (Intel Xeon).", "r²SCAN+rVV10 single point of a slab in our DFT code (192 atoms): 418 s on 60 vCPUs (AMD EPYC).", "r²SCAN+rVV10 single point of a slab in our DFT code, 2 runs (72 to 120 atoms): 319 to 682 s each on 16 vCPUs (Intel Xeon).", "HSE06 band edges of Bi₂O₂Te, at listed points and over the zone, in our DFT code (5 atoms): 12 s on 16 vCPUs (AMD EPYC).", "HSE06 band edges of Bi₂O₂Te over the zone, without and with spin–orbit coupling, each started from r²SCAN, in our DFT code (5 atoms): 234 s on 16 vCPUs (Intel Xeon)."]}